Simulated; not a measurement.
{"formula": "BeSiO3", "space_group": "Ibam", "property": "Bader charges", "method": {"name": "r²SCAN, with Bader's analysis of the density", "program": "our DFT code", "known_error": "In our tests on over 100 crystals, our DFT code's and VASP's mean charges of an element differed by 0.01 e in the median, and by about 0.3 e at most, in perchlorates, where our DFT code's match a calculation with all the electrons."}, "notes": ["A Bader charge is not an oxidation state: in a salt it's usually smaller, and in an alloy it also counts how the atoms share the space.", "Our own script averages the atoms' charges, and gives any maximum of the density on a bond between two like atoms of a non-metal or metalloid to those atoms.", "The remaining notes are on the crystal's structure and ground state.", "The gap in r²SCAN is typically 20 to 30% too narrow, by our tests."], "values": {"mean_charges_e": {"Be": 1.77, "Si": 3.35, "O": -1.71}, "mean_basin_volumes_Å3": {"Be": 1.4, "Si": 2.7, "O": 16.2}}, "structure": {"cell": {"a": 4.626, "b": 10.485, "c": 8.676}, "sites": [["Be", "4a", 0, 0, 0.25], ["Be", "4b", 0.5, 0, 0.25], ["Si", "8j", 0.1917, 0.1615, 0], ["O", "8j", 0.1464, 0.7983, 0], ["O", "16k", 0.2499, 0.4221, 0.3464]], "relaxed_in": "r²SCAN", "starting_structure": "a guess, made by putting other elements into another crystal's structure, and relaxing or resizing it with learned potentials"}, "ground_state": {"method": "r²SCAN", "program": "our DFT code", "energy_above_hull_meV_per_atom": 28, "magnetic_order": "none"}, "notes_on_the_results": {"notes": ["The remaining notes are on the crystal's structure and ground state.", "The crystal's relaxation began in space group C2/c with 20 atoms in the primitive cell, and ended within 0.03 Å of the higher symmetry of space group Ibam."]}, "run_times": {"this_property": ["Our DFT code, r²SCAN single point with Bader charges (20 atoms, 192 k-points): 13 s on 16 vCPUs (Intel Xeon)."]}}